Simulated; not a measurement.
{"material": "Fm-3m Co₂FeAl(110) on P-4m2 AlInP₂(100) [zincblende (110)]", "family": "metals on semiconductors and insulators", "design": {"substrate": "AlInP2", "film": "Co2FeAl", "fit": 1}, "method": "One abrupt interface between two stoichiometric slabs in vacuum, at 0 K, with the film strained to the substrate. Indices are on the axes of each space group's standard setting. Each crystal was relaxed beforehand in r²SCAN+rVV10 in VASP. The learned potential PET-MAD ranked its faces and endings, and with D3 chose the arrangement, and but for magnetic metals and some other magnets set the film's thinning and inner displacements and each slab's far face, which DFT holds as they are. r²SCAN+rVV10 in our DFT code (PAW, 480 eV, dipole correction) relaxed up to 6 Å on each side of the interface, and the same atoms of each slab alone, for up to three pairs of endings. The values are those of the pair with the highest work of separation less the cost of its two cuts, which is the potential's less what the bare slabs gain in DFT. Band edges are those of the unstrained bulk crystals in HSE06, plus any spin–orbit shift from r²SCAN in VASP, lined up by the atoms' potentials in each slab's middle, and followed to the interface along any field there.", "check_against_measurements": {"summary": "The barriers were compared with published measurements on 249 pairs, whatever face was measured and with a pair's two barriers related by its measured gap, and were 0.45 eV off for electrons and 0.53 for holes (root mean square), with the largest misses on wide gaps. Their differences between two substrates under one metal beat predicting none, though for electrons only narrowly without the gaps of over 5 eV, but those between two metals on one substrate didn't: they were 0.44 eV off against 0.38, though 70% of those measured at 0.2 eV or more had the right sign. The works were compared with those of 62 pairs, mostly from liquid drops on ceramics or glass and then raised by 28% (the median by which the solid metals' calculated surface energies exceed their liquids' measured surface tensions), and were 0.76 J/m² too high on average, most of all on nitrides, SiC and diamond, and their differences were worse than predicting none (1.04 against 0.54 J/m²). The dipole is unchecked. Where two metals' barriers were calculated to differ by 0.65 eV or more, the measured difference was typically a third of that, so a ranking of metals is the calculation's, and may not hold in real contacts. The 25 electron barriers that were calculated at 0.6 eV or less, with 1.5 eV or more for holes, were 0.5 eV too low on average. About a fifth of the library was added after this comparison: most of its magnets, ordered alloys and semimetals, every crystal of over 24 atoms, and those with Pr, Nd or a noble gas. Eleven electron barriers with those metals, seven of them Cr's, were then 0.77 eV off, or 0.43 without Cr on BN, which was 2.2 eV too low. Three more were stopped unfinished.", "properties": {"electron barrier": {"bar": "missed, with an error in a change of substrate of 0.63 eV, against a bar of 0.40 and 1.31 for predicting no change", "least_change_taken_as_resolved": "0.65 eV"}, "hole barrier": {"bar": "missed, with an error in a change of substrate of 0.80 eV, against a bar of 0.40 and 1.71 for predicting no change", "least_change_taken_as_resolved": "0.8 eV"}}, "failed": {"a barrier's change between two metals on one substrate": "an error of 0.44 eV, against a bar of 0.40 and 0.38 for predicting no change", "work of separation": "an error in a change of 1.04 J/m², against a bar of 0.45 and 0.54 for predicting no change"}}, "known_limit": "Against measurements of liquid metals on crystals with a gap, this method's works of separation did worse than predicting no change. They are those of ideal, clean faces, and can be many times the measured ones, above all on diamond, SiC and nitrides.", "warnings": ["Under this face, AlInP₂'s ordered cell has planes with unlike shares of In and Al, where a random alloy's are alike. So its bare levels and the values belong to this ordering and ending, and needn't be the alloy's.", "AlInP₂ is a small ordered cell, which stands for a crystal whose mixed atoms are usually disordered. Its gap and band edges may differ from a random one's by a few tenths of an eV.", "Nothing tests how far the two crystals would react in time, or whether this interface could be grown. Other faces, endings or oxygen contents can give very different values."], "substrate": {"formula": "AlInP2", "space_group": "P-4m2", "lattice_lengths_A": [4.0, 4.0, 5.688], "face": "(100)", "cells_in_the_ending": 1, "outer_planes_before_relaxing": "AlP, InP at 2.0 Å", "on_the_relaxed_bare_face": "each element's outermost atom lies at a depth of 0.0 Å for P, 0.7 Å for Al and 2.1 Å for In", "hse06_gap_eV": 2.19, "r2scan_rvv10_gap_without_spin_orbit_coupling_eV": 1.84, "spin_orbit_coupling_included": true, "bare_ionisation_energy_eV": 5.96, "bare_electron_affinity_eV": 3.77}, "film": {"formula": "Co2FeAl", "space_group": "Fm-3m", "lattice_lengths_A": [5.644, 5.644, 5.644], "face": "(110)", "cells_in_the_ending": 1, "outer_planes_before_relaxing": "Co₂FeAl, Co₂FeAl at 2.0 Å", "on_the_relaxed_bare_face": "each element's outermost atom lies at a depth of 0.0 Å for Al, 0.1 Å for Co and 0.1 Å for Fe", "note": "The lattice lengths are the unstrained crystal's, and the bare levels the strained film's.", "bare_work_function_eV": 4.85}, "fit": "1 cell of Co₂FeAl(110) on 1 of AlInP₂(100), with [1-10] along [010], in 22.7 Å² and 44 atoms; the film is strained by +0.8% and +0.2% in the plane and −0.5% along its normal", "values": {"electron_barrier_eV": 0.85, "hole_barrier_eV": 1.33, "work_of_separation_J_per_m2": 2.59, "shortest_distance_across_A": 2.3, "interface_dipole_eV": 0.22}, "standard_errors": {}, "definitions": {"electron_barrier_eV": "The substrate's conduction edge less the Fermi level.", "hole_barrier_eV": "The Fermi level less the substrate's valence edge.", "work_of_separation_J_per_m2": "The energy to part the interface into two relaxed slabs, with the film still strained.", "shortest_distance_across_A": "The shortest distance between an atom of the substrate and one of the film.", "interface_dipole_eV": "How far joining raises the film's levels against the substrate's, from where a common vacuum level puts them."}, "search": ["the learned potential PET-MAD, with D3's dispersion, relaxed 32 placings of 2 pairs of endings, and has a work of separation of 2.46 J/m² for this one", "AlInP₂ ends, before relaxing and in one cell of its face, in AlP, InP at 2.0 Å", "Co₂FeAl ends, before relaxing and in one cell of its face, in Co₂FeAl, Co₂FeAl at 2.0 Å", "AlInP₂'s indices are on its ordered cell's axes, and its (100) is the (110) face of its parent zincblende", "the potential has no spin, and was given Ni in place of Co and Cr in place of Fe", "in the search, ferromagnetic Co₂FeAl kept its bulk's structure throughout"], "other_endings": ["in the same DFT with AlInP₂ ending in InP, AlP at 2.0 Å, which ranks 0.21 J/m² behind: electron barrier 0.58 eV, hole barrier 1.61 eV, dipole +0.68 eV and work of separation 2.39 J/m², with a bare ionisation energy of 5.78 eV for AlInP₂ and Co–P nearest across (its joined cell's furthest atom, of P, moved 0.39 Å)"], "bonding": "shortest distance across 2.30 Å (Co–Al, the film's atom first); contacts within 1.17 times their covalent radii and 0.7 Å of both atoms' shortest: Co–Al 8.8 per nm² at 2.30–2.49 Å, Fe–P 4.4 per nm² at 2.34 Å, Al–P 4.4 per nm² at 2.42 Å, Co–P 8.8 per nm² at 2.62–2.69 Å, Fe–Al 8.8 per nm² at 2.74–2.79 Å", "structure": {"cell_A": [[4.0, 0.0, 0.0], [0.0, 5.688, 0.0], [0.0, 0.0, 43.2]], "symbols": "In P Al P In P Al P In P Al P In P Al P In P Al P Co Co Fe Al Co Co Fe Al Co Co Fe Al Co Co Fe Al Co Co Fe Al Co Co Fe Al", "substrate_atoms": 20, "positions_from_the_learned_potential_A": [[3.99, 5.27, 7.17], [1.99, 3.94, 6.59], [2.0, 2.82, 8.68], [4.0, 1.53, 8.73], [0.0, 5.67, 10.77], [2.0, 4.11, 10.72], [2.0, 2.84, 12.74], [0.0, 1.55, 12.74], [0.0, 0.0, 14.74], [2.0, 4.14, 14.74], [2.0, 2.84, 16.74], [0.0, 1.55, 16.74], [0.0, 0.0, 18.74], [2.0, 4.14, 18.74], [2.0, 2.83, 20.7], [0.0, 1.55, 20.76], [3.97, 5.67, 22.76], [1.98, 4.14, 22.67], [2.06, 2.97, 24.71], [0.18, 1.49, 24.82], [3.63, 4.17, 36.61], [3.63, 1.33, 36.61], [1.63, 5.59, 36.61], [1.63, 2.75, 36.61], [1.63, 1.33, 34.63], [1.63, 4.17, 34.63], [3.63, 2.75, 34.63], [3.63, 5.59, 34.63], [3.63, 4.17, 32.64], [3.63, 1.33, 32.64], [1.63, 5.59, 32.64], [1.63, 2.75, 32.64], [1.63, 1.33, 30.66], [1.63, 4.17, 30.66], [3.63, 2.75, 30.66], [3.63, 5.59, 30.66], [3.63, 4.17, 28.67], [3.63, 1.33, 28.67], [1.63, 5.59, 28.67], [1.63, 2.75, 28.67], [1.63, 1.33, 26.69], [1.63, 4.17, 26.69], [3.63, 2.75, 26.69], [3.63, 5.59, 26.69]], "relaxed_positions_A": [[3.99, 5.27, 7.17], [1.99, 3.94, 6.59], [2.0, 2.82, 8.68], [4.0, 1.53, 8.73], [0.0, 5.67, 10.77], [2.0, 4.11, 10.72], [2.0, 2.84, 12.74], [0.0, 1.55, 12.74], [0.0, 0.0, 14.74], [2.0, 4.14, 14.74], [2.0, 2.84, 16.74], [0.0, 1.55, 16.74], [0.0, 0.0, 18.74], [2.0, 4.14, 18.74], [1.97, 2.83, 20.72], [-0.03, 1.54, 20.76], [3.94, 5.69, 22.77], [1.94, 4.14, 22.7], [1.89, 3.12, 24.83], [-0.09, 1.49, 24.86], [3.83, 4.22, 36.63], [3.83, 1.38, 36.63], [1.83, 5.64, 36.63], [1.83, 2.8, 36.63], [1.83, 1.38, 34.65], [1.83, 4.22, 34.65], [3.83, 2.8, 34.65], [3.83, 5.64, 34.65], [3.83, 4.22, 32.67], [3.83, 1.38, 32.67], [1.83, 5.64, 32.67], [1.83, 2.8, 32.67], [1.84, 1.38, 30.7], [1.84, 4.23, 30.67], [3.84, 2.8, 30.67], [3.84, 5.65, 30.67], [3.85, 4.21, 28.71], [3.85, 1.36, 28.65], [1.85, 5.68, 28.68], [1.85, 2.75, 28.7], [1.86, 1.37, 26.6], [1.86, 4.2, 26.86], [3.86, 2.91, 26.73], [3.86, 5.53, 26.63]], "largest_force_eV_per_A": 0.078}, "run_times": ["structure search with the learned potential PET-MAD and D3 (44 atoms): 160 s on 16 vCPUs (Intel Xeon).", "r²SCAN+rVV10 potentials and edges of a bulk crystal in our DFT code (4 atoms): 5 s on 16 vCPUs (AMD EPYC).", "HSE06 band edges of a bulk crystal in our DFT code (4 atoms): 7 s on 16 vCPUs (AMD EPYC).", "r²SCAN+rVV10 relaxation of a slab in our DFT code, 5 runs (20 to 44 atoms): 20 to 529 s each on 16 vCPUs (AMD EPYC, Intel Xeon).", "r²SCAN+rVV10 single point of a slab in our DFT code, 5 runs (20 to 44 atoms): 12 to 407 s each on 16 vCPUs (AMD EPYC, Intel Xeon)."]}